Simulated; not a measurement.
{"formula": "K2LiLuAs2", "space_group": "Ibam", "property": "band gap", "method": {"name": "HSE06, without phonons or spin–orbit coupling, but for the values that name the coupling", "program": "dft", "known_error": "In our tests on 150 semiconductors to which it gave 1 to 4 eV, HSE06 missed the measured gap by 0.3 eV on average, and was up to about 1 eV too narrow in ionic ones."}, "notes": ["HSE06's band edges were sought on its k-mesh, at points where the ground state's bands lie at or near their edges, and where its own levels pointed to a narrower gap. So a place that symmetry doesn't fix is usually taken from those bands, and is only rough.", "Coordinates of k are in the reciprocal axes of the conventional cell."], "structure": {"cell": {"a": 6.686, "b": 14.92, "c": 6.78}, "sites": [["K", "8j", 0.2075, 0.1803, 0], ["Li", "4a", 0, 0, 0.25], ["Lu", "4b", 0.5, 0, 0.25], ["As", "8j", 0.2425, 0.4053, 0]], "relaxed_in": "r²SCAN+rVV10", "starting_structure": "a guess, made by putting other elements into another crystal's structure, and relaxing or resizing it with learned potentials"}, "values": {"band_gap_eV": 1.98, "gap_type": "indirect", "valence_top_at": "near k = (0.48, 0.09, 0)", "conduction_bottom_at": "near k = (0.6, 0, 0)", "least_direct_gap_eV": 2.01, "least_direct_gap_at": "near k = (0.5, 0, 0)", "band_gap_with_spin_orbit_eV": 1.98}, "ground_state": {"method": "r²SCAN+rVV10", "program": "dft", "energy_above_hull_meV_per_atom": 0, "band_gap_eV": 1.65, "magnetic_order": "none"}, "notes_on_the_results": {"notes": ["At their nearest, the two edges' k-points lie 0.12 Å⁻¹ apart.", "Spin–orbit coupling doesn't change the gap in r²SCAN on this structure, and so is taken not to change HSE06's."]}, "run_times": {"this_property": ["HSE06 single point with band energies (12 atoms, 32 k-points, bands at 3 k-points): 25 s on 16 vCPUs (AMD EPYC).", "r²SCAN single point, 2 runs (12 atoms): 11 s (32 k-points) and 16 s (120 k-points) on 4 vCPUs (AMD EPYC).", "r²SCAN single point with band energies (12 atoms, 32 k-points, bands at 62 k-points): 8 s on 16 vCPUs (AMD EPYC).", "r²SCAN single point with band energies, 2 runs (12 atoms, 32 k-points): 10 s (bands at 10 k-points) and 11 s (bands at 25 k-points) on 4 vCPUs.", "r²SCAN+SOC single point with band energies (12 atoms, 32 k-points, with a search for the band edges over many further k-points): 19 s on 16 vCPUs (AMD EPYC).", "Together these used 17 vCPU-minutes.", "Of these, the runs added for a study of the band edges with spin–orbit coupling (methods run: r²SCAN, r²SCAN+SOC) used 10 vCPU-minutes.", "A calculation may also rest on runs that weren't added for it."]}}